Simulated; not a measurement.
{"formula": "CuMg(SeO4)2", "space_group": "P2_1/c", "property": "phonon spectrum", "method": {"name": "harmonic phonons by finite displacements in r²SCAN", "program": "The DFT code for the forces and phonopy 4.13 for the interpolation, with our own scripts for the force constants and sums", "known_error": "In our tests of r²SCAN on magnetic insulators, mostly with a U, the highest optical frequency at Γ, without any longitudinal shift, was typically 1% from the measured one and at worst 35% (17 crystals), and the entropy, which lacks the spins' part, up to 22% too low (4)."}, "notes": ["The force constants are from frozen waves at 8 distinct wavevectors, on a superlattice that is at least 10 Å across.", "The LO–TO splitting is from Born charges and ε∞ found by perturbation theory with PBEsol+U, on the crystal as relaxed in PBEsol+U, with a U of 7 eV on Cu, so the longitudinal modes and the highest frequency are less sure than the rest.", "The optical frequencies at Γ are without the shift of the longitudinal modes.", "The sums over the modes are given whether or not the crystal survives to each temperature, and leave out anharmonicity, thermal expansion and the spins' part.", "An instability between the calculated wavevectors could be missed, as could a weak one to a uniform strain.", "The Debye temperature is that of a Debye spectrum with the same mean frequency, and can lie far from the usual one, which rests on the sound waves.", "The dispersion's lines are in the reciprocal axes of the conventional cell, and run from Γ up to the wave that doubles the primitive cell. A point with * is interpolated, which is least sure for the lowest branches, and can make a real mode imaginary. At ζ = 0 the longitudinal modes have their shift for that direction.", "Wavevectors q are in the reciprocal axes of the conventional cell.", "The remaining notes are on the crystal's structure and ground state.", "r²SCAN can choose the wrong magnetic order, or give one to a crystal that really has none."], "caution": "The crystal's structure or ground state is in some doubt; see the notes after the results.", "structure": {"cell": {"a": 5.024, "b": 8.845, "c": 8.061, "beta": 122.52}, "sites": [["Cu", "2a", 0, 0, 0], ["Mg", "2d", 0.5, 0, 0.5], ["Se", "4e", 0.1857, 0.1834, 0.7257], ["O", "4e", 0.1515, 0.6352, 0.9676], ["O", "4e", 0.1784, 0.127, 0.2438], ["O", "4e", 0.2455, 0.1211, 0.9357], ["O", "4e", 0.4829, 0.1284, 0.7115]], "relaxed_in": "r²SCAN", "starting_structure": "a guess, made by putting other elements into another crystal's structure, and relaxing or resizing it with learned potentials"}, "values": {"has_imaginary_modes": false, "highest_frequency_cm-1": 976, "optical_frequencies_at_gamma_cm-1": [63, 90, 103, 106, 109, 123, 127, 131, 138, 140, 159, 168, 174, 175, 177, 188, 191, 197, 212, 216, 217, 219, 224, 262, 263, 278, 281, 286, 286, 291, 314, 340, 360, 372, 376, 378, 383, 387, 389, 394, 397, 398, 402, 420, 426, 434, 436, 449, 468, 496, 517, 520, 552, 757, 761, 776, 808, 862, 864, 865, 880, 884, 889, 891, 909, 923, 928, 932, 942], "highest_longitudinal_frequency_at_gamma_cm-1": 976, "frequencies_at_zone_boundary_cm-1": {"q = (0, 1/2, 0)": [47, 47, 61, 61, 96, 96, 112, 112, 126, 126, 133, 133, 155, 155, 170, 170, 174, 174, 178, 178, 196, 196, 210, 210, 222, 222, 278, 278, 287, 287, 291, 291, 309, 309, 353, 353, 372, 372, 376, 376, 391, 391, 401, 401, 402, 402, 424, 424, 428, 428, 467, 467, 508, 508, 540, 540, 767, 767, 814, 814, 862, 862, 878, 878, 887, 887, 909, 909, 925, 925, 940, 940], "q = (1/2, 1/2, 1/2)": [56, 56, 76, 76, 108, 108, 109, 109, 139, 139, 142, 142, 149, 149, 164, 164, 182, 182, 187, 187, 201, 201, 207, 207, 219, 219, 263, 263, 273, 273, 278, 278, 310, 310, 348, 348, 354, 354, 373, 373, 396, 396, 397, 397, 407, 407, 433, 433, 449, 449, 465, 465, 507, 507, 544, 544, 769, 769, 773, 773, 864, 864, 870, 870, 895, 895, 909, 909, 935, 935, 962, 962], "q = (0, 0, 1/2)": [67, 67, 73, 73, 95, 95, 105, 105, 116, 116, 118, 118, 143, 143, 161, 161, 182, 182, 195, 195, 210, 210, 220, 220, 230, 230, 264, 264, 272, 272, 281, 281, 314, 314, 361, 361, 364, 364, 372, 372, 389, 389, 393, 393, 398, 398, 429, 429, 438, 438, 451, 451, 535, 535, 546, 546, 759, 759, 793, 793, 863, 863, 878, 878, 888, 888, 896, 896, 935, 935, 950, 950], "q = (1/2, 0, 1/2)": [68, 68, 87, 87, 106, 106, 120, 120, 137, 137, 147, 147, 152, 152, 158, 158, 172, 172, 180, 180, 201, 201, 207, 207, 220, 220, 265, 265, 270, 270, 285, 285, 296, 296, 348, 348, 362, 362, 384, 384, 388, 388, 395, 395, 410, 410, 429, 429, 440, 440, 468, 468, 518, 518, 538, 538, 765, 765, 778, 778, 863, 863, 874, 874, 891, 891, 911, 911, 935, 935, 963, 963], "q = (0, 1/2, 1/2)": [74, 74, 74, 74, 86, 86, 97, 97, 109, 109, 136, 136, 151, 151, 169, 169, 180, 180, 195, 195, 196, 196, 222, 222, 249, 249, 255, 255, 267, 267, 281, 281, 306, 306, 354, 354, 368, 368, 379, 379, 385, 385, 395, 395, 405, 405, 427, 427, 438, 438, 447, 447, 538, 538, 538, 538, 775, 775, 786, 786, 864, 864, 875, 875, 891, 891, 893, 893, 940, 940, 943, 943], "q = (1/2, 0, 0)": [79, 80, 90, 96, 96, 100, 120, 123, 125, 130, 137, 145, 152, 153, 158, 162, 165, 165, 176, 189, 190, 198, 215, 224, 228, 234, 248, 249, 269, 281, 293, 299, 302, 309, 337, 344, 358, 370, 374, 375, 376, 385, 393, 395, 406, 423, 427, 438, 438, 451, 451, 452, 520, 526, 537, 540, 764, 767, 769, 783, 858, 865, 865, 884, 885, 895, 912, 918, 928, 941, 945, 967], "q = (1/2, 1/2, 0)": [81, 81, 84, 84, 96, 96, 114, 114, 119, 119, 141, 141, 153, 153, 163, 163, 179, 179, 190, 190, 205, 205, 219, 219, 227, 227, 246, 246, 264, 264, 294, 294, 298, 298, 346, 346, 363, 363, 378, 378, 385, 385, 396, 396, 404, 404, 431, 431, 445, 445, 461, 461, 528, 528, 533, 533, 766, 766, 775, 775, 859, 859, 877, 877, 892, 892, 914, 914, 930, 930, 959, 959]}, "dispersion_cm-1": {"(ζ, 0, 0)": {"ζ = 0": [0, 0, 0, 63, 90, 106, 109, 111, 123, 128, 131, 138, 140, 159, 168, 174, 176, 177, 188, 193, 197, 212, 216, 219, 219, 224, 262, 265, 278, 286, 286, 291, 298, 319, 340, 360, 372, 376, 378, 387, 388, 389, 394, 397, 398, 416, 420, 426, 434, 439, 449, 476, 496, 520, 534, 552, 757, 761, 777, 808, 863, 864, 865, 880, 884, 889, 896, 909, 928, 932, 942, 976], "ζ = 1/4*": [52, 57, 64, 78, 100, 110, 111, 113, 121, 123, 137, 139, 145, 159, 162, 165, 171, 176, 181, 188, 196, 203, 211, 214, 229, 234, 249, 252, 276, 287, 292, 296, 303, 322, 339, 344, 358, 372, 375, 381, 381, 389, 391, 398, 404, 418, 421, 430, 443, 443, 452, 459, 518, 522, 532, 549, 759, 762, 772, 798, 861, 863, 865, 884, 887, 894, 903, 907, 933, 933, 944, 972], "ζ = 1/2": [79, 80, 90, 96, 96, 100, 120, 123, 125, 130, 137, 145, 152, 153, 158, 162, 165, 165, 176, 189, 190, 198, 215, 224, 228, 234, 248, 249, 269, 281, 293, 299, 302, 309, 337, 344, 358, 370, 374, 375, 376, 385, 393, 395, 406, 423, 427, 438, 438, 451, 451, 452, 520, 526, 537, 540, 764, 767, 769, 783, 858, 865, 865, 884, 885, 895, 912, 918, 928, 941, 945, 967]}, "(0, ζ, 0)": {"ζ = 0": [0, 0, 0, 63, 96, 103, 106, 109, 124, 127, 131, 138, 141, 159, 170, 174, 175, 177, 188, 191, 197, 212, 216, 217, 220, 225, 263, 274, 281, 282, 286, 291, 312, 314, 340, 360, 373, 376, 378, 383, 387, 394, 397, 397, 398, 402, 420, 426, 435, 436, 468, 469, 496, 517, 520, 553, 757, 776, 808, 819, 861, 864, 875, 880, 884, 891, 909, 909, 923, 928, 937, 942], "ζ = 1/4*": [27, 31, 56, 59, 85, 102, 105, 113, 125, 128, 132, 140, 152, 159, 168, 170, 176, 176, 180, 183, 197, 204, 206, 220, 221, 224, 274, 278, 279, 280, 291, 295, 308, 313, 345, 358, 372, 375, 376, 380, 389, 393, 399, 399, 400, 402, 422, 426, 431, 432, 467, 468, 500, 514, 528, 549, 760, 773, 810, 818, 862, 863, 876, 880, 885, 890, 909, 909, 923, 927, 938, 942], "ζ = 1/2": [47, 47, 61, 61, 96, 96, 112, 112, 126, 126, 133, 133, 155, 155, 170, 170, 174, 174, 178, 178, 196, 196, 210, 210, 222, 222, 278, 278, 287, 287, 291, 291, 309, 309, 353, 353, 372, 372, 376, 376, 391, 391, 401, 401, 402, 402, 424, 424, 428, 428, 467, 467, 508, 508, 540, 540, 767, 767, 814, 814, 862, 862, 878, 878, 887, 887, 909, 909, 925, 925, 940, 940]}, "(0, 0, ζ)": {"ζ = 0": [0, 0, 0, 63, 90, 106, 106, 109, 123, 128, 131, 138, 140, 159, 168, 174, 175, 177, 188, 196, 197, 212, 216, 219, 221, 224, 262, 266, 278, 281, 286, 286, 291, 315, 340, 368, 372, 376, 378, 383, 387, 389, 394, 397, 398, 413, 420, 426, 434, 442, 449, 470, 496, 520, 552, 563, 757, 761, 779, 808, 864, 865, 878, 880, 884, 889, 892, 909, 928, 932, 942, 955], "ζ = 1/4*": [36, 40, 57, 70, 90, 93, 108, 116, 117, 126, 130, 133, 138, 144, 163, 165, 178, 180, 191, 196, 205, 213, 215, 219, 230, 231, 258, 267, 272, 275, 279, 288, 302, 317, 347, 364, 365, 376, 381, 381, 384, 384, 393, 398, 398, 403, 427, 427, 436, 440, 448, 458, 514, 529, 548, 558, 757, 760, 783, 803, 863, 864, 878, 879, 885, 889, 892, 903, 931, 936, 945, 954], "ζ = 1/2": [67, 67, 73, 73, 95, 95, 105, 105, 116, 116, 118, 118, 143, 143, 161, 161, 182, 182, 195, 195, 210, 210, 220, 220, 230, 230, 264, 264, 272, 272, 281, 281, 314, 314, 361, 361, 364, 364, 372, 372, 389, 389, 393, 393, 398, 398, 429, 429, 438, 438, 451, 451, 535, 535, 546, 546, 759, 759, 793, 793, 863, 863, 878, 878, 888, 888, 896, 896, 935, 935, 950, 950]}}, "density_of_states": {"bin_width_cm-1": 50, "percent_of_modes": [1, 7, 10, 12, 7, 8, 5, 12, 9, 3, 5, 0, 0, 0, 0, 5, 0, 9, 6, 2]}, "mean_frequency_cm-1": 408, "mean_frequency_by_element_cm-1": {"Cu": 194, "Mg": 306, "Se": 342, "O": 464}, "debye_temperature_of_the_mean_frequency_K": 783, "widest_gap_cm-1": 194, "branch_groups": [{"branches": 34, "range_cm-1": [0, 327], "kinetic_energy_percent": {"O": 53, "Se": 21, "Cu": 15, "Mg": 11}}, {"branches": 18, "range_cm-1": [334, 489], "kinetic_energy_percent": {"O": 74, "Se": 12, "Mg": 11}}, {"branches": 4, "range_cm-1": [496, 563], "kinetic_energy_percent": {"O": 77, "Se": 13}}, {"branches": 4, "range_cm-1": [757, 819], "kinetic_energy_percent": {"O": 85, "Se": 15}}, {"branches": 12, "range_cm-1": [858, 976], "kinetic_energy_percent": {"O": 85, "Se": 14}}], "zero_point_energy_meV_per_atom": 75.9, "vibrational_free_energy_meV_per_atom": {"50 K": 76, "100 K": 74, "200 K": 65, "298 K": 49, "600 K": -34, "1000 K": -198}, "vibrational_entropy_J_per_K_mol_atoms": {"50 K": 1.3, "100 K": 4.9, "200 K": 12.5, "298 K": 18.9, "600 K": 33.2, "1000 K": 45.1}, "isochoric_heat_capacity_J_per_K_mol_atoms": {"50 K": 2.9, "100 K": 7.7, "200 K": 14.3, "298 K": 17.9, "600 K": 22.5, "1000 K": 24.0}, "isochoric_specific_heat_at_298_K_J_per_g_K": 0.575, "mean_on_site_force_constant_N_per_m": {"Cu": 201, "Mg": 152, "Se": 937, "O": 278}, "rms_displacement_along_one_axis_at_298_K_Å": {"Cu": 0.098, "Mg": 0.087, "Se": 0.075, "O": 0.102}, "rms_displacement_along_one_axis_at_0_K_Å": {"Cu": 0.045, "Mg": 0.052, "Se": 0.036, "O": 0.061}, "rms_displacement_by_axis_at_298_K_Å": {"Cu": {"a": 0.112, "b": 0.09, "c": 0.077}, "Mg": {"a": 0.087, "b": 0.087, "c": 0.086}, "Se": {"a": 0.077, "b": 0.07, "c": 0.074}, "O": {"a": 0.106, "b": 0.104, "c": 0.097}}}, "ground_state": {"method": "r²SCAN", "program": "dft", "energy_above_hull_meV_per_atom": 0, "magnetic_order": "antiferromagnetic"}, "notes_on_the_results": {"notes": ["The zone's boundary is listed only where a wave doubles the cell. The softest mode there has 38% of its kinetic energy on Se, 36% on O and 21% on Cu, and moves the atoms mostly along a. O moves furthest.", "The forces are those of its calculated antiferromagnetic order at 0 K.", "The remaining notes are on the crystal's structure and ground state.", "Without a U, the gap in r²SCAN of a compound with moments on an open d shell can be several times too narrow."]}, "run_times": {"this_property": ["r²SCAN single point, 174 runs (spin-polarised): from 28 s (24 atoms, 96 k-points) to 2.0 min (48 atoms, 48 k-points) on 16 vCPUs, summing to 3.3 h.", "PBEsol+U single point, 3 runs (24 atoms, spin-polarised): from 9 s (36 k-points) to 33 s (144 k-points) on 16 vCPUs, summing to 53 s.", "PBEsol+U single point, 2 runs (24 atoms, 24 k-points, spin-polarised, light settings): 18 to 20 s each on 4 vCPUs (AMD EPYC).", "PBEsol+U search for the lowest filling of the orbitals, 2 runs (24 atoms, 12 k-points, spin-polarised, light settings): 15 to 19 s each on 4 vCPUs (AMD EPYC).", "PBEsol+U relaxation (24 atoms, 36 k-points, spin-polarised, 6 steps): 13 s on 16 vCPUs (AMD EPYC).", "PBEsol+U single point with band energies, 3 runs (24 atoms, 144 k-points, spin-polarised): from 38 s (bands at 60 k-points) to 55 s (bands at 84 k-points) on 16 vCPUs (AMD EPYC), summing to 2.2 min.", "PBEsol+U DFPT permittivity and Born charges with their ground state (24 atoms, 48 k-points, further k-points of its own for the field's response, spin-polarised): 80 s on 16 vCPUs (AMD EPYC).", "phonopy, phonon spectrum and thermal properties from given force constants (24 atoms): 17 s on 4 vCPUs (Intel Xeon).", "phonopy, phonon density of states from given force constants (24 atoms): 5 s on 4 vCPUs (Intel Xeon).", "phonopy, phonon dispersion from given force constants (24 atoms): 2 s on 4 vCPUs (Intel Xeon).", "Together these used 54 vCPU-hours."]}}